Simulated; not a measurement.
{"formula": "Rb4OsN3", "space_group": "P-1", "property": "a calculation that gave no result", "of": {"calculation": "magnetocrystalline anisotropy", "settings": {"functional": "r2SCAN", "self-consistent": false}}, "method": {"name": "magnetocrystalline anisotropy, for the crystal as relaxed in r²SCAN+rVV10", "program": "dft"}, "notes": ["The remaining notes are on the crystal's structure and ground state.", "r²SCAN+rVV10 can choose the wrong magnetic order, or give one to a crystal that really has none."], "caution": "The crystal's structure or ground state is in some doubt; see the notes after the results.", "structure": {"cell": {"a": 6.803, "b": 6.897, "c": 9.98, "alpha": 80.26, "beta": 71.01, "gamma": 62.31}, "sites": [["Rb", "2i", 0.0432, 0.2818, 0.3922], ["Rb", "2i", 0.2118, 0.2089, -0.0002], ["Rb", "2i", 0.2649, 0.6697, 0.1257], ["Rb", "2i", 0.488, 0.2185, 0.6215], ["Os", "2i", 0.3077, 0.8087, 0.7545], ["N", "2i", 0.144, 1.0285, 0.6556], ["N", "2i", 0.2635, 0.5666, 0.8185], ["N", "2i", 0.4759, 0.1789, 0.1802]], "relaxed_in": "r²SCAN+rVV10", "starting_structure": "a guess, made by putting other elements into another crystal's structure, and relaxing or resizing it with learned potentials"}, "ground_state": {"method": "r²SCAN+rVV10", "program": "dft", "energy_above_hull_meV_per_atom": 0, "magnetic_order": "antiferromagnetic"}, "notes_on_the_results": {"notes": ["The anisotropy is not settled, since second variation couldn't be solved, and self-consistent runs alone aren't made for an order of so low a symmetry. The finest k-mesh has 40 points, with a smearing of 0.05 eV.", "The remaining notes are on the crystal's structure and ground state.", "In r²SCAN+rVV10, a gap as narrow as this crystal's is often half the real one, or less."]}, "run_times": {"this_calculation": ["r²SCAN single point with force-theorem magnetic anisotropy, stopped by an error (16 atoms, 40 k-points, spin-polarised): 2.5 min on 16 vCPUs (Intel Xeon).", "r²SCAN single point (16 atoms, 40 k-points, spin-polarised): 39 s on 16 vCPUs (Intel Xeon).", "pymatgen, Ewald sums of magnetic dipoles: 1 s on 4 vCPUs (AMD EPYC).", "Together these used 50 vCPU-minutes."]}}